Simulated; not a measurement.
{"material": "amorphous Si₅₀La₃₀Ta₂₀ oxide", "family": "silicate, aluminate and oxynitride glasses", "design": {"Al": 0, "Mg": 0, "Sr": 0, "La": 30, "Y": 0, "Sc": 0, "Ta": 20, "Ti": 0, "nitrogen": 0}, "nominal_atomic_percent": {"Si": 16.95, "La": 10.17, "Ta": 6.78, "O": 66.1}, "method": "One small cell of this glass, which a learned potential quenched from the melt. r²SCAN in the DFT code relaxed the atoms without spin, in a cell whose volume the potential had set, and HSE06 was run on the result. A gap lies between a cell's highest filled and lowest empty levels at Γ, so tail and defect states count. The formation energy is from the elements' crystals and O₂ and N₂ molecules, with no correction. The quench is many orders of magnitude faster than any real melt's, and the glass has no hydrogen or pores, so a deposited film may be denser or lighter. This composition may crystallise or unmix when it is really melted.", "check_against_measurements": "None of these values has been checked against measurements.", "atoms_in_the_cell": {"La": 9, "O": 54, "Si": 14, "Ta": 5}, "shows_crystalline_order": false, "formation_energy_ev_per_atom": -3.198, "r2scan_gap_ev": 4.271, "hse06_gap_ev": 5.489, "relaxation": {"converged": true, "steps": 9, "energy_change_ev": -0.189, "largest_force_left_ev_per_angstrom": 0.036}, "structure_from_the_learned_potential": {"cubic_cell_side_angstrom": 10.693, "positions_angstrom": {"La": [[6.847, 6.574, 0.0], [4.575, 0.448, 5.111], [1.928, 7.48, 5.055], [9.659, 7.001, 7.755], [4.387, 4.662, 6.752], [8.734, 0.177, 8.801], [5.986, 1.683, 0.333], [9.759, 4.034, 1.142], [1.393, 1.72, 3.32]], "O": [[9.952, 0.56, 4.88], [0.544, 3.193, 5.492], [8.346, 2.971, 5.166], [2.89, 1.436, 9.015], [8.135, 10.224, 3.004], [2.229, 3.378, 7.522], [1.537, 7.487, 2.511], [0.795, 0.103, 1.889], [9.29, 0.1, 0.227], [6.789, 5.169, 3.937], [5.675, 9.1, 7.156], [3.268, 5.279, 8.913], [0.938, 10.645, 9.914], [5.619, 2.765, 5.982], [5.869, 6.738, 5.812], [6.993, 4.609, 1.364], [8.147, 2.688, 10.06], [1.233, 9.583, 5.518], [3.362, 0.013, 0.41], [0.281, 6.044, 5.818], [3.4, 5.334, 4.698], [10.312, 6.162, 1.157], [2.97, 9.342, 8.848], [2.673, 7.224, 0.131], [0.595, 1.072, 7.053], [7.377, 7.872, 4.06], [6.35, 10.47, 9.344], [2.676, 1.711, 5.537], [6.371, 4.616, 8.232], [8.643, 5.44, 9.624], [4.17, 8.784, 5.068], [0.083, 8.631, 0.571], [7.665, 8.283, 8.804], [3.872, 8.64, 2.005], [1.219, 7.231, 8.316], [4.858, 3.816, 2.936], [7.706, 2.102, 7.553], [8.402, 6.076, 5.76], [7.55, 8.052, 1.447], [4.279, 3.16, 10.496], [9.742, 2.107, 2.654], [7.073, 2.492, 2.842], [9.409, 4.354, 7.365], [1.164, 3.526, 10.496], [2.234, 3.798, 2.807], [9.774, 9.589, 7.089], [5.152, 7.848, 9.422], [9.746, 4.689, 3.521], [9.746, 8.117, 2.966], [7.078, 0.828, 5.211], [3.721, 6.037, 2.219], [3.383, 0.321, 3.126], [3.727, 7.166, 7.039], [5.545, 0.07, 1.791]], "Si": [[0.044, 10.476, 6.114], [7.164, 6.469, 4.816], [4.905, 7.993, 6.244], [1.515, 2.327, 6.496], [8.172, 8.594, 2.814], [6.161, 8.962, 8.745], [0.016, 7.562, 1.769], [2.978, 7.35, 1.69], [0.073, 10.271, 0.581], [6.472, 4.037, 2.793], [7.15, 2.259, 6.029], [4.027, 10.261, 1.836], [3.491, 4.708, 3.18], [2.552, 10.688, 9.673]], "Ta": [[8.497, 1.235, 3.723], [2.695, 3.393, 9.514], [8.037, 3.915, 8.601], [9.847, 4.567, 5.32], [2.927, 7.345, 8.945]]}}, "structure_relaxed_by_dft": {"cubic_cell_side_angstrom": 10.693, "positions_angstrom": {"La": [[6.765, 6.523, 0.059], [4.679, 0.548, 4.843], [1.938, 7.521, 5.056], [9.617, 6.99, 7.83], [4.428, 4.696, 6.697], [8.693, 0.206, 8.785], [5.958, 1.639, 0.363], [9.765, 4.037, 1.132], [1.327, 1.68, 3.319]], "O": [[9.952, 0.573, 4.89], [0.586, 3.216, 5.497], [8.406, 2.961, 5.194], [2.912, 1.426, 8.985], [8.119, 10.22, 3.029], [2.33, 3.369, 7.473], [1.529, 7.481, 2.487], [0.77, 0.09, 1.848], [9.288, 0.098, 0.184], [6.725, 5.151, 3.978], [5.723, 9.111, 7.196], [3.316, 5.292, 8.894], [0.968, 10.637, 9.899], [5.673, 2.831, 5.952], [5.882, 6.774, 5.83], [6.977, 4.534, 1.433], [8.156, 2.702, 10.105], [1.207, 9.588, 5.463], [3.426, 0.013, 0.373], [0.283, 6.093, 5.834], [3.347, 5.321, 4.654], [10.31, 6.149, 1.173], [2.99, 9.327, 8.847], [2.635, 7.232, 0.087], [0.677, 1.086, 7.011], [7.375, 7.848, 4.037], [6.334, 10.457, 9.395], [2.737, 1.731, 5.448], [6.346, 4.614, 8.321], [8.61, 5.466, 9.693], [4.254, 8.864, 5.053], [0.05, 8.615, 0.53], [7.693, 8.292, 8.827], [3.875, 8.597, 1.959], [1.241, 7.251, 8.273], [4.808, 3.767, 2.956], [7.691, 2.163, 7.592], [8.394, 6.052, 5.758], [7.529, 8.075, 1.433], [4.258, 3.121, 10.547], [9.681, 2.097, 2.648], [7.001, 2.446, 2.985], [9.391, 4.395, 7.415], [1.232, 3.496, 10.459], [2.181, 3.77, 2.75], [9.797, 9.623, 7.109], [5.17, 7.831, 9.44], [9.757, 4.707, 3.558], [9.738, 8.126, 2.945], [7.115, 0.817, 5.303], [3.695, 5.982, 2.148], [3.223, 0.233, 3.091], [3.734, 7.234, 7.007], [5.462, 0.111, 1.968]], "Si": [[0.065, 10.49, 6.129], [7.158, 6.46, 4.824], [4.942, 8.062, 6.242], [1.606, 2.332, 6.446], [8.163, 8.589, 2.802], [6.18, 8.948, 8.786], [0.003, 7.563, 1.752], [2.949, 7.315, 1.65], [0.072, 10.26, 0.537], [6.426, 3.996, 2.855], [7.184, 2.275, 6.057], [3.963, 10.225, 1.833], [3.433, 4.67, 3.148], [2.575, 10.683, 9.649]], "Ta": [[8.498, 1.237, 3.766], [2.749, 3.38, 9.494], [8.021, 3.935, 8.656], [9.89, 4.591, 5.346], [2.938, 7.336, 8.912]]}}, "run_times": ["a learned potential's quench at 7 K/ps in LAMMPS, 4 melts to a run, 4 runs (401 atoms): 3,290 to 3,663 s each on 4 vCPUs (AMD EPYC).", "a learned potential's quench of 6 small cells in LAMMPS (80 atoms): 187 s on 4 vCPUs (AMD EPYC).", "r²SCAN relaxation, 6 runs (80 to 83 atoms): 44 to 101 s each on 16 vCPUs (AMD EPYC).", "r²SCAN single point, 6 runs (80 to 83 atoms): 10 to 14 s each on 16 vCPUs (AMD EPYC, Intel Xeon).", "HSE06 single point, 6 runs (80 to 83 atoms): 16 to 25 s each on 16 vCPUs (AMD EPYC, Intel Xeon)."]}